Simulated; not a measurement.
{"property": "the binding of an adsorbed atom to a step, and its effect on the step's energy", "crystal": "fcc Ag", "terrace": "(111)", "step": "the A step (close-packed, with a square microfacet)", "guest": "S", "series": ["Adsorbed atoms at the A step (close-packed, with a square microfacet) on Ag(111), by the guest", "S adsorbed at steps, by the surface and its step"], "method": "Plane-wave PAW DFT in VASP 6.6.1, in r²SCAN+rVV10, PBEsol and RPBE, with the datasets S and Ag (made for PBE), a cutoff of 400 eV and 0.3 eV of first-order Methfessel–Paxton smearing, from which the energies are extrapolated to none. In rVV10, b is 11.95. PBEsol relaxed the atoms, keeping their symmetry, until no force passed 0.019 eV/Å, with rough real-space projectors and 7 k-points in the whole zone. Each method's energy is a single point on that structure, stretched to the method's own bulk lattice, on 32 k-points in PBEsol and as dense a mesh in the others. The runs have no spin. There is no spin–orbit, zero-point or thermal term. No reconstruction was tried, though some real faces and edges have one. The slab is a (557) vicinal face of 84 atoms, about 5 layers thick with its lowest 42 atoms held, whose terraces are 14.1 Å wide. It has one guest in each 8.6 Å along the steps. The k-mesh is about 1.4 times as dense each way as our usual one. All sites share that cell and k-mesh, and the single points have a dipole correction.", "definitions": "The guest was relaxed from 4 hollow, bridge and top sites in the terrace's middle, and from 7 at the step: the hollows beside its edge or its foot, which is the lower terrace's first bare row, and the edge's bridges and tops. Of those starts, 3 were stopped after at most 15 steps, while still moving and over 0.5 eV above the lowest at the same place. Starts that ended alike are listed once, and one that slid to a repeat of a terrace's site nearer to a step is left out, though it can lie lower. Up to three sites at each place, within 0.15 eV of its lowest, then had each method's single point. No vibrations were calculated, so some sites may be saddles. Sites under the surface, at kinks or in place of a host's atom weren't tried, and may lie lower. The binding is the lowest energy in the terrace's middle less the lowest at the step, so a positive one means that the guest gathers at steps. The ratio of occupancies is the Boltzmann factor of that alone, for dilute guests in equilibrium. The change in the step's energy is for moving one guest from the terraces to each 8.6 Å of step. Distances are PBEsol's, with the edge and the terrace's plane taken at the unrelaxed sites, and neighbours' coordinates are along the step, across it towards the lower terrace, and up from the terrace. A change in the work function is from the clean slab's, is converged only to about 0.04 eV, and is left out where a run's density hadn't settled enough for that.", "known_errors": "This method missed our check against 30 observations of whether a guest gathers at steps, which asked it to beat always guessing steps. The sign of r²SCAN+rVV10's binding was right in 27 of the 29 that it was run on, and PBEsol's and RPBE's in 28 of 30, exactly as many as by that guess. Every wrong sign was that of a binding within about 0.06 eV of zero, and r²SCAN+rVV10's for Fe in Pt compared unlike magnetic states. The test is weak: only two of the observed guests stay on terraces, several were seen as rows and not as single atoms, and it doesn't test the binding's size. Those counts are for our usual k-mesh. On a denser one, r²SCAN+rVV10's binding of S on Cu(100) goes from just under zero to 0.02 eV, which makes that sign wrong too. The cell's size is the largest numerical error that we found. In PBEsol tests of guests on Cu, Mo and Ru, terraces about 1.5 times as wide moved the binding by 0.01 to 0.12 eV, which is 5 to 40% of those over 0.1 eV. From five to seven layers, that of Cu in Mo ranged from 0.30 to 0.35 eV. From five to eight, that of In in Cu fell from 0.13 to 0.09 eV, though on a denser k-mesh only from 0.11 to 0.10. Denser meshes moved four guests' bindings by at most 0.02 eV (17%), but that of S on a thinner slab of Cu(100) from 0.03 to 0.06 eV. For 40 guests on Cu and Ag that we chose for their sensitivity to the mesh, one 1.4 times as dense each way as our usual one moved the bindings by a median of 0.03 eV and by at most 0.05 eV, and those over 0.1 eV by 4 to 30%. On Al, a mesh 1.7 times as dense each way as our usual one moved them by up to 0.05 eV, which took that of Ag from 0.25 to 0.20 eV (20%). Relaxing in each method moved those of In and O on Cu, which have no spin, by under 0.01 eV (5%). In r²SCAN+rVV10 it lowered that of Mo in Cu, whose moment differs between methods, by 0.03 eV (19%). Randomly moved starts found no lower site in four cases.", "binding_to_the_step_eV": {"r²SCAN+rVV10": 0.35, "PBEsol": 0.34, "RPBE": 0.21}, "agreement": "The methods agree on its sign, and their range is 47% of their mean.", "lowest_at_the_step": {"r²SCAN+rVV10": "site 3", "PBEsol": "site 3", "RPBE": "site 3"}, "check_of_the_k_mesh": "On the relaxations' mesh, which is about 2.1 times as coarse each way, PBEsol's binding changes by +57 meV (17%), and its energies relative to the terrace by up to 57 meV.", "log10_of_the_ratio_of_the_best_step_site's_occupancy_to_the_best_terrace_site's": {"25 °C": {"r²SCAN+rVV10": 6.0, "PBEsol": 5.8, "RPBE": 3.5}, "200 °C": {"r²SCAN+rVV10": 3.8, "PBEsol": 3.7, "RPBE": 2.2}, "400 °C": {"r²SCAN+rVV10": 2.6, "PBEsol": 2.6, "RPBE": 1.6}}, "change_in_the_step's_energy_at_this_coverage_meV_per_ang": {"r²SCAN+rVV10": -41, "PBEsol": -40, "RPBE": -24}, "sites": [{"site": 1, "place": "on the terrace, in an fcc hollow", "nearest_atoms": "3 Ag of the terrace at 2.41 Å", "above_the_terrace's_plane_ang": 1.68, "energy_relative_to_the_lowest_on_the_terrace_eV": {"r²SCAN+rVV10": 0.0, "PBEsol": 0.0, "RPBE": 0.0}, "change_in_the_work_function_eV": {"PBEsol": 0.25}, "neighbours_from_the_guest_ang": ["Ag -1.51 -0.87 -1.66", "Ag 1.51 -0.87 -1.66", "Ag 0.00 1.74 -1.67"]}, {"site": 2, "place": "on the terrace, in an hcp hollow", "nearest_atoms": "3 Ag of the terrace at 2.42 Å", "above_the_terrace's_plane_ang": 1.73, "energy_relative_to_the_lowest_on_the_terrace_eV": {"r²SCAN+rVV10": 0.12, "PBEsol": 0.12, "RPBE": 0.11}, "change_in_the_work_function_eV": {"PBEsol": 0.24}}, {"site": 3, "place": "at the step", "nearest_atoms": "2 Ag of the edge at 2.49 Å and 2 Ag of the foot at 2.55 Å", "beyond_the_edge_ang": 1.91, "above_the_edge_ang": -0.24, "energy_relative_to_the_lowest_on_the_terrace_eV": {"r²SCAN+rVV10": -0.35, "PBEsol": -0.34, "RPBE": -0.21}, "neighbours_from_the_guest_ang": ["Ag -1.47 -2.00 0.18", "Ag 1.47 -2.00 0.18", "Ag -1.48 -0.18 -2.07", "Ag 1.48 -0.18 -2.07", "Ag 0.00 2.28 -2.05"]}, {"site": 4, "place": "at the step, in an hcp hollow", "nearest_atoms": "2 Ag of the edge at 2.39 Å and 1 Ag of the terrace at 2.44 Å", "beyond_the_edge_ang": -0.75, "above_the_edge_ang": 1.64, "energy_above_this_place's_lowest_in_the_relaxations_eV": {"PBEsol": 0.28}}, {"site": 5, "place": "at the step, in an fcc hollow", "nearest_atoms": "1 Ag of the edge at 2.39 Å and 2 Ag of the terrace at 2.43 Å", "beyond_the_edge_ang": -1.48, "above_the_edge_ang": 1.62, "energy_above_this_place's_lowest_in_the_relaxations_eV": {"PBEsol": 0.34}}, {"site": 6, "place": "at the step, in an hcp hollow", "nearest_atoms": "1 Ag of the foot at 2.43 Å and 2 Ag of the terrace at 2.45 Å", "beyond_the_edge_ang": 3.29, "above_the_edge_ang": -0.55, "energy_above_this_place's_lowest_in_the_relaxations_eV": {"PBEsol": 0.48}}], "clean_slab_in_PBEsol": {"work_function_eV": 4.48, "atom_of_the_terrace": {"neighbours_within_3.4_ang": 9, "filled_d_states'_centre_relative_to_the_Fermi_level_eV": -4.16}, "atom_of_the_foot": {"neighbours_within_3.4_ang": 10, "filled_d_states'_centre_relative_to_the_Fermi_level_eV": -4.19}, "atom_of_the_edge": {"neighbours_within_3.4_ang": 7, "filled_d_states'_centre_relative_to_the_Fermi_level_eV": -4.07}}, "bulk_lattices_ang": {"r²SCAN+rVV10": {"a": 4.089}, "PBEsol": {"a": 4.055}, "RPBE": {"a": 4.209}}, "run_times": ["r²SCAN+rVV10 fit of a bulk lattice, in VASP (1 atoms): 97 s on 16 vCPUs (Intel Xeon).", "PBEsol fit of a bulk lattice, in VASP (1 atoms): 34 s on 16 vCPUs (AMD EPYC).", "RPBE fit of a bulk lattice, in VASP (1 atoms): 71 s on 16 vCPUs (AMD EPYC).", "PBEsol relaxation of a slab, in VASP (28 atoms): 370 s on 16 vCPUs (Intel Xeon).", "PBEsol relaxation of a slab, in VASP, 8 runs (85 atoms): 1,169 to 1,964 s each on 32 vCPUs (AMD EPYC, Intel Xeon).", "PBEsol relaxation of a slab, in VASP, which ended unfinished, 4 runs (85 atoms): 1,754 to 2,783 s each on 32 vCPUs (AMD EPYC, Intel Xeon).", "PBEsol single point of a slab, in VASP, 5 runs (84 to 85 atoms): 788 to 1,833 s each on 32 vCPUs (AMD EPYC, Intel Xeon).", "r²SCAN+rVV10 single point of a slab, in VASP, 3 runs (85 atoms): 2,666 to 3,337 s each on 32 vCPUs (AMD EPYC).", "RPBE single point of a slab, in VASP, 3 runs (85 atoms): 1,281 to 2,121 s each on 32 vCPUs (AMD EPYC, Intel Xeon)."]}